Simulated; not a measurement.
{"formula": "Zr5Sn3Ge", "space_group": "P6_3/mcm", "property": "orbital make-up of the electronic states", "method": {"name": "r²SCAN, with Löwdin's projections of the states", "program": "our DFT code", "known_error": "In our tests on 61 crystals, our DFT code and VASP agreed within 0.05 eV on a centre and 1 point on a share nine times in ten, but another choice of orbitals often changes a share by 10 to 60% of itself, and typically moves a centre by 0.1 eV, or by 0.3 for an early metal's d and 0.7 for a metal's p."}, "notes": ["Our DFT code projects the states on free atoms' orbitals, made orthogonal by Löwdin's method, and our own script averages over energy, so counts and shares are approximate.", "A shell's centre is the mean energy of the middle 80% of its filled states, over all its element's atoms, and its marks are the means around their 10% and 90% points. Its count includes its share of the bonds, so a formally empty shell has one too.", "Energies are from the Fermi level, and states are counted down to −17 eV. A shell may have gaps between its marks, so its centre is a mean and needn't be a level. Weight in a distant band can pull a mark far out, and the centre too.", "Densities of states are of both spins, and are converged to about 5%, except beside narrow peaks and in dips. Those at the Fermi level are averaged over about 0.1 eV, so beside a steep edge they take in its tail.", "The rest of the states lies in shells that aren't named, such as most elements' outer s, or in no orbital, as between the atoms. Most metals' empty p shells aren't projected on, so their neighbours' counts and shares take in part of that weight.", "These states are calculated without spin–orbit coupling, which would split Sn 5p."], "structure": {"cell": {"a": 8.701, "c": 5.898}, "sites": [["Zr", "4d", "1/3", "2/3", 0], ["Zr", "6g", 0.2622, 0, 0.25], ["Sn", "6g", 0.6063, 0, 0.25], ["Ge", "2b", 0, 0, 0]], "relaxed_in": "r²SCAN", "starting_structure": "a guess, made by putting other elements into another crystal's structure, and relaxing or resizing it with learned potentials"}, "values": {"filled_shells": {"Zr 4d": {"electrons_per_atom": 3.1, "centre_eV": -1.78, "lower_mark_eV": -5.4, "upper_mark_eV": -0.3}, "Sn 5s": {"electrons_per_atom": 1.3, "centre_eV": -7.76, "lower_mark_eV": -8.8, "upper_mark_eV": -5.2}, "Sn 5p": {"electrons_per_atom": 3.0, "centre_eV": -2.58, "lower_mark_eV": -4.7, "upper_mark_eV": -1.0}, "Ge 4s": {"electrons_per_atom": 1.3, "centre_eV": -9.02, "lower_mark_eV": -10.5, "upper_mark_eV": -6.0}, "Ge 4p": {"electrons_per_atom": 2.9, "centre_eV": -3.02, "lower_mark_eV": -6.0, "upper_mark_eV": -1.1}}, "states_at_the_fermi_level_per_eV_per_atom": 0.5, "mean_states_per_eV_per_atom_in_ranges_from_the_fermi_level": {"−1.5 to 0 eV": 0.76, "−0.3 to 0 eV": 0.67, "0 to 0.3 eV": 0.41, "0 to 1.5 eV": 0.46}, "shares_at_the_fermi_level_percent": {"Zr 4d": 82, "Sn 5p": 7, "Ge 4p": 5, "Sn 5s": 1, "the rest": 4}, "states_at_the_fermi_level_per_eV_per_atom_of_its_element": {"Zr 4d": 0.74, "Sn 5s": 0.01, "Sn 5p": 0.11, "Ge 4s": 0.008, "Ge 4p": 0.23}}, "ground_state": {"method": "r²SCAN", "program": "our DFT code", "energy_above_hull_meV_per_atom": 0, "magnetic_order": "none"}, "notes_on_the_results": {"notes": ["Within 1.5 eV of the Fermi level the density of states, per eV and atom and averaged over about 0.1 eV, is highest (0.93) at −1.10 eV. Within 1.5 eV of the Fermi level it is lowest (0.32) at +0.65 eV."]}, "run_times": {"this_property": ["Our DFT code, r²SCAN single point with density of states (18 atoms, 150 k-points, 891-point k-mesh for the density of states): 38 s on 16 vCPUs (AMD EPYC)."]}}